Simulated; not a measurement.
{"formula": "Li8Ta2O9", "space_group": "P-1", "property": "orbital make-up of the electronic states", "method": {"name": "r²SCAN, with Löwdin's projections of the states", "program": "our DFT code", "known_error": "In our tests on 61 crystals, our DFT code and VASP agreed within 0.05 eV on a centre and 1 point on a share nine times in ten, but another choice of orbitals often changes a share by 10 to 60% of itself, and typically moves a centre by 0.1 eV, or by 0.3 for an early metal's d and 0.7 for a metal's p."}, "notes": ["Our DFT code projects the states on free atoms' orbitals, made orthogonal by Löwdin's method, and our own script averages over energy, so counts and shares are approximate.", "A shell's centre is the mean energy of the middle 80% of its filled states, over all its element's atoms, and its marks are the means around their 10% and 90% points. Its count includes its share of the bonds, so a formally empty shell has one too.", "What a shell has below the lowest energy that is counted, as in the 2s bands of N, O and F, is left out, so its count can be short.", "Energies are from the valence-band top, and states are counted down to −12 eV. A shell may have gaps between its marks, so its centre is a mean and needn't be a level. Weight in a distant band can pull a mark far out, and the centre too.", "The shares of the highest filled and the lowest empty state are means over any states that are degenerate with them. Those within 0.3 eV can differ, since a flatter band nearby can outweigh that state.", "The rest of the states lies in shells that aren't named, such as most elements' outer s, or in no orbital, as between the atoms. Most metals' empty p shells aren't projected on, so their neighbours' counts and shares take in part of that weight.", "These states are calculated without spin–orbit coupling, which would split Ta 5d.", "The remaining notes are on the crystal's structure and ground state.", "In a wide-gap oxide of Ti, V, Nb, Ta, Mo or W, the gap in r²SCAN is typically 0 to 15% below the measured edge of absorption, by our tests."], "values": {"filled_shells": {"Ta 5d": {"electrons_per_atom": 2.4, "centre_eV": -3.35, "lower_mark_eV": -4.2, "upper_mark_eV": -1.9}, "O 2p": {"electrons_per_atom": 5.1, "centre_eV": -1.8, "lower_mark_eV": -3.9, "upper_mark_eV": -0.3}}, "shares_within_0.3_eV_of_the_valence_band_top_percent": {"O 2p": 98, "the rest": 2}, "shares_within_0.3_eV_of_the_conduction_band_bottom_percent": {"Ta 5d": 68, "O 2p": 16, "the rest": 17}, "shares_of_the_highest_filled_state_percent": {"O 2p": 99, "the rest": 1}, "shares_of_the_lowest_empty_state_percent": {"Ta 5d": 65, "O 2p": 13, "the rest": 23}}, "structure": {"cell": {"a": 5.846, "b": 8.753, "c": 15.172, "alpha": 87.21, "beta": 79.21, "gamma": 70.63}, "sites": [["Li", "2i", 0.0259, 0.1259, 0.0415], ["Li", "2i", 0.0695, 0.6217, 0.4637], ["Li", "2i", 0.0909, 0.878, 0.7354], ["Li", "2i", 0.0976, 0.4095, 0.1404], ["Li", "2i", 0.1726, 0.6242, 0.237], ["Li", "2i", 0.1753, 0.8704, 0.5369], ["Li", "2i", 0.2061, 0.3729, 0.9603], ["Li", "2i", 0.242, 0.9095, 0.3479], ["Li", "2i", 0.287, 0.6269, 0.0493], ["Li", "2i", 0.2897, 0.3757, 0.764], ["Li", "2i", 0.3292, 0.1295, 0.4459], ["Li", "2i", 0.3716, 0.8388, 0.1587], ["Li", "2i", 0.4188, 0.379, 0.5219], ["Li", "2i", 0.4405, 0.877, 0.9794], ["Li", "2i", 0.4481, 0.1237, 0.2623], ["Li", "2i", 0.4727, 0.6602, 0.6468], ["Ta", "2i", 0.0077, 0.375, 0.3487], ["Ta", "2i", 0.1403, 0.1231, 0.8558], ["Ta", "2i", 0.2427, 0.129, 0.6391], ["Ta", "2i", 0.391, 0.6254, 0.8543], ["O", "2i", 0.0223, 0.355, 0.857], ["O", "2i", 0.0361, 0.1384, 0.5549], ["O", "2i", 0.0408, 0.874, 0.2524], ["O", "2i", 0.1021, 0.3766, 0.6591], ["O", "2i", 0.1005, 0.6351, 0.9401], ["O", "2i", 0.1304, 0.1434, 0.3433], ["O", "2i", 0.1459, 0.8889, 0.0632], ["O", "2i", 0.194, 0.6238, 0.7496], ["O", "2i", 0.205, 0.3852, 0.4359], ["O", "2i", 0.2641, 0.8733, 0.8414], ["O", "2i", 0.277, 0.6128, 0.5605], ["O", "2i", 0.3088, 0.3724, 0.247], ["O", "2i", 0.3413, 0.1117, 0.9426], ["O", "2i", 0.3591, 0.8968, 0.6425], ["O", "2i", 0.4217, 0.1255, 0.7501], ["O", "2i", 0.4231, 0.3627, 0.0569], ["O", "2i", 0.4753, 0.8556, 0.441], ["O", "2i", 0.4886, 0.6056, 0.1559]], "relaxed_in": "r²SCAN", "starting_structure": "a guess, made by putting other elements into another crystal's structure, and relaxing or resizing it with learned potentials"}, "ground_state": {"method": "r²SCAN", "program": "our DFT code", "energy_above_hull_meV_per_atom": 0, "magnetic_order": "none"}, "run_times": {"this_property": ["Our DFT code, r²SCAN single point with density of states (76 atoms, 45 k-points, 280-point k-mesh for the density of states): 5.9 min on 16 vCPUs (AMD EPYC)."]}}